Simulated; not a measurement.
{"material": "amorphous Si₇₉Mg₁₆Ta₅ oxide", "family": "silicate, aluminate and oxynitride glasses", "design": {"Al": 0, "Mg": 16, "Sr": 0, "La": 0, "Y": 0, "Sc": 0, "Ta": 5, "Ti": 0, "nitrogen": 0}, "nominal_atomic_percent": {"Si": 27.57, "Mg": 5.58, "Ta": 1.75, "O": 65.1}, "method": "One small cell of this glass, which a learned potential quenched from the melt. r²SCAN in the DFT code relaxed the atoms without spin, in a cell whose volume the potential had set, and HSE06 was run on the result. A gap lies between a cell's highest filled and lowest empty levels at Γ, so tail and defect states count. The formation energy is from the elements' crystals and O₂ and N₂ molecules, with no correction. The quench is many orders of magnitude faster than any real melt's, and the glass has no hydrogen or pores, so a deposited film may be denser or lighter. This composition may crystallise or unmix when it is really melted.", "check_against_measurements": "None of these values has been checked against measurements.", "atoms_in_the_cell": {"Mg": 5, "O": 54, "Si": 22, "Ta": 2}, "shows_crystalline_order": false, "formation_energy_ev_per_atom": -2.888, "r2scan_gap_ev": 4.177, "hse06_gap_ev": 5.395, "relaxation": {"converged": true, "steps": 9, "energy_change_ev": -0.125, "largest_force_left_ev_per_angstrom": 0.023}, "structure_from_the_learned_potential": {"cubic_cell_side_angstrom": 10.662, "positions_angstrom": {"Mg": [[7.622, 5.788, 5.245], [0.7, 3.424, 2.081], [4.743, 6.331, 5.901], [8.869, 2.946, 6.987], [9.408, 4.068, 9.685]], "O": [[7.479, 4.742, 2.685], [1.832, 3.763, 8.395], [0.301, 5.644, 4.492], [6.824, 8.411, 0.247], [4.569, 9.278, 1.4], [4.468, 8.104, 9.692], [10.633, 8.861, 4.928], [7.661, 6.916, 8.427], [8.059, 1.288, 6.603], [5.977, 10.508, 5.746], [6.31, 5.493, 6.688], [4.694, 3.856, 3.697], [2.972, 5.171, 4.954], [0.999, 8.515, 2.441], [5.262, 4.543, 1.043], [1.507, 6.084, 6.765], [8.264, 9.825, 4.913], [10.039, 8.059, 8.242], [8.705, 4.247, 5.299], [5.667, 2.48, 10.091], [5.702, 10.499, 9.96], [1.816, 10.402, 4.056], [9.898, 4.242, 1.08], [10.59, 3.09, 3.8], [6.639, 8.69, 2.809], [10.153, 2.609, 8.633], [2.118, 7.629, 4.605], [5.989, 6.275, 4.337], [1.681, 1.191, 7.811], [2.904, 9.664, 8.38], [9.468, 9.39, 1.266], [1.996, 1.43, 2.129], [1.269, 10.173, 0.424], [7.652, 4.019, 0.183], [0.173, 3.921, 6.449], [0.066, 5.604, 8.835], [0.252, 7.68, 0.036], [8.67, 7.429, 6.021], [4.221, 0.689, 3.717], [7.825, 9.422, 7.44], [5.87, 5.04, 9.234], [4.254, 1.286, 8.246], [2.343, 4.308, 2.506], [1.291, 2.059, 10.383], [3.44, 0.012, 6.065], [2.559, 2.472, 4.462], [8.841, 7.624, 3.433], [3.582, 0.96, 0.116], [4.475, 8.889, 4.185], [8.171, 4.343, 8.187], [4.686, 6.88, 2.317], [3.974, 7.524, 7.111], [2.019, 7.362, 8.933], [8.431, 6.441, 1.045]], "Si": [[5.354, 9.058, 10.627], [4.822, 1.162, 9.755], [0.448, 7.224, 9.161], [1.684, 6.185, 5.153], [8.451, 4.851, 1.384], [2.059, 0.913, 0.576], [7.543, 10.526, 6.219], [0.917, 4.832, 7.597], [1.06, 2.34, 8.77], [6.051, 3.994, 10.429], [3.391, 8.108, 8.452], [9.094, 8.47, 4.771], [0.383, 8.953, 1.023], [6.998, 5.429, 8.118], [8.535, 7.986, 7.609], [2.634, 1.074, 3.619], [10.242, 4.175, 4.877], [1.274, 8.888, 3.989], [3.074, 0.371, 7.58], [3.058, 3.908, 3.848], [5.031, 8.426, 2.718], [4.596, 10.337, 4.964]], "Ta": [[5.595, 5.234, 2.812], [8.072, 8.183, 1.676]]}}, "structure_relaxed_by_dft": {"cubic_cell_side_angstrom": 10.662, "positions_angstrom": {"Mg": [[7.614, 5.818, 5.231], [0.685, 3.495, 2.125], [4.753, 6.27, 5.941], [8.826, 2.952, 6.989], [9.381, 4.004, 9.721]], "O": [[7.44, 4.73, 2.719], [1.827, 3.721, 8.404], [0.317, 5.664, 4.541], [6.901, 8.525, 0.214], [4.629, 9.288, 1.363], [4.54, 8.096, 9.665], [10.618, 8.893, 4.87], [7.718, 6.934, 8.434], [8.041, 1.298, 6.543], [5.961, 10.479, 5.758], [6.347, 5.508, 6.711], [4.66, 3.86, 3.709], [2.974, 5.179, 5.001], [1.068, 8.445, 2.437], [5.239, 4.526, 1.048], [1.503, 6.079, 6.82], [8.24, 9.803, 4.888], [10.089, 8.069, 8.23], [8.698, 4.289, 5.331], [5.609, 2.526, 9.995], [5.688, 10.528, 9.877], [1.835, 10.398, 3.991], [9.855, 4.241, 1.1], [10.562, 3.146, 3.813], [6.662, 8.624, 2.775], [10.128, 2.572, 8.635], [2.129, 7.654, 4.671], [5.958, 6.264, 4.352], [1.646, 1.142, 7.804], [2.942, 9.652, 8.387], [9.515, 9.38, 1.355], [2.039, 1.472, 2.118], [1.297, 10.156, 0.463], [7.613, 3.963, 0.198], [0.166, 3.921, 6.474], [0.088, 5.595, 8.876], [0.227, 7.679, 0.04], [8.704, 7.434, 6.017], [4.236, 0.722, 3.727], [7.86, 9.437, 7.428], [5.892, 5.118, 9.258], [4.219, 1.291, 8.183], [2.319, 4.362, 2.55], [1.259, 2.03, 10.376], [3.412, 10.626, 6.034], [2.533, 2.474, 4.463], [8.836, 7.572, 3.427], [3.57, 0.958, 0.072], [4.483, 8.913, 4.123], [8.18, 4.347, 8.225], [4.663, 6.882, 2.288], [3.987, 7.492, 7.126], [2.049, 7.371, 8.985], [8.347, 6.391, 1.014]], "Si": [[5.4, 9.094, 10.581], [4.789, 1.185, 9.691], [0.47, 7.219, 9.161], [1.685, 6.201, 5.209], [8.381, 4.798, 1.402], [2.063, 0.919, 0.578], [7.547, 10.526, 6.194], [0.912, 4.81, 7.628], [1.035, 2.304, 8.758], [6.016, 4.018, 10.419], [3.426, 8.094, 8.462], [9.085, 8.456, 4.746], [0.407, 8.935, 1.051], [7.027, 5.46, 8.141], [8.576, 8.005, 7.6], [2.651, 1.09, 3.611], [10.235, 4.21, 4.911], [1.29, 8.877, 3.982], [3.051, 0.347, 7.557], [3.03, 3.926, 3.874], [5.05, 8.418, 2.678], [4.599, 10.337, 4.948]], "Ta": [[5.547, 5.245, 2.821], [8.096, 8.142, 1.648]]}}, "run_times": ["a learned potential's quench at 7 K/ps in LAMMPS, 4 melts to a run, 4 runs (400 to 402 atoms): 4,644 to 5,069 s each on 4 vCPUs (AMD EPYC).", "a learned potential's quench of 6 small cells in LAMMPS (81 atoms): 293 s on 4 vCPUs (AMD EPYC).", "r²SCAN relaxation, 6 runs (81 to 83 atoms): 34 to 66 s each on 16 vCPUs (AMD EPYC, Intel Xeon).", "r²SCAN single point, 6 runs (81 to 83 atoms): 9 to 15 s each on 16 vCPUs (AMD EPYC, Intel Xeon).", "HSE06 single point, 6 runs (81 to 83 atoms): 15 to 30 s each on 16 vCPUs (AMD EPYC, Intel Xeon)."]}